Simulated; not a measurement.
{"material": "HfO2 with Si on 12.5% of the cation sites, as a (111) film at +2% biaxial strain", "wanted": "its permittivity, stiffness and piezoelectric constants", "method": "Plane-wave PAW r²SCAN+rVV10 relaxations, in a cell of 96 sites, from starts that the learned potential PET-MAD proposed.", "no_result": "No stress-free polar phase was found for this composition, so there was no plane from which to strain a film.", "run_times": ["one phase's search with PET-MAD, and its r²SCAN+rVV10 relaxations, 6 runs (96 atoms): 308 to 1,415 s each on 4 vCPUs (AMD EPYC)."]}